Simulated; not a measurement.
{"property": "nucleation of a metal on a surface: a small cluster, flat against heaped", "metal": "In", "atoms": 5, "substrate": "bare C54-TiSi₂(001)", "series": ["In clusters on bare C54-TiSi₂(001), by the number of atoms", "Clusters of 5 atoms on bare C54-TiSi₂(001), by the metal", "Clusters of 5 In atoms, by the substrate"], "slab": "The slab was cut from the bulk crystal, with 4 atomic layers. The lowest 2 are held at the bulk's places. Its cell has 96 atoms. This four-layer slab takes a slight (2×1) distortion, which is calculated and not a measured one. This clean face is only metastable. ", "method": "Plane-wave PAW DFT, with a dipole correction, a 3×3 k-mesh and 0.15 eV of Gaussian smearing, from which the energies are extrapolated to none. r²SCAN+rVV10 (cutoff 450 eV) chose the structures. RPBE (420 eV) and PBEsol (420 eV) relaxed those again wherever they give a value, with no wider search. All are on r²SCAN+rVV10's lattice. In the DFT code each final energy had a search for lower electronic states with collinear spins, which doesn't try every magnetic order. There is no spin–orbit, zero-point or thermal term, and no vibrations were calculated. The free atom is in each method's lowest state, which needn't be the real atom's.", "search": "The learned potentials PET-MAD-S v1.6.0 and PET-OMat-S v1.0.0 (with D3) and a third one relaxed 470 random, grown and altered starts, and any that split or came within 4.3 Å of its periodic image was dropped. r²SCAN+rVV10 at 450 eV on a 2×2 k-mesh shifted off Γ began to relax 21 of their low structures, and went on with 6, of which 3 had the full settings. A potential also chose some of the relaxations' steps, but every structure here ends on DFT's own forces (at most 0.06 eV/Å, or 0.08 in the other relaxed methods).", "definitions": "A cluster is heaped if an atom sits on top of others, or stands over 1.2 Å above one and clearly further from the slab, so an upright one counts. Any other is called flat, and can be tilted, puckered or even three-dimensional. Either may be a saddle. One under which a bond of the slab has parted counts apart, as reacted. Reactions, alloying and defects weren't searched for. But for their difference, the energies are of the lower of flat and heaped, and a positive binding is a gain.", "known_errors": "This method missed our own marks against measurements. In r²SCAN+rVV10, dimers' binding on metals had a median error of 47% (0.09 eV; always guessing the measured median gives 34%), too strong in 6 of 14, with the right sign in 10 of 11 changes over 0.1 eV. Lone atoms' binding, nearly all on metals, had a median error of 26% (0.53 eV; always guessing the measured median gives 15%), too strong in 21 of 26, with the right sign in 48 of 62 changes over 0.1 eV. Whether the flat cluster of six is the lower gave the observed wetting in 50 of 59 pairs, and wrongly said 'wets' in 9 and 'does not wet' in 0, while guessing that metals alone are wetted gets 50. No nitride, silica or passivated face was among these. A search of twice the effort from another seed, on 25 random pairs of this sort, ended over 0.1 eV lower for 8 of 129 structures and as much higher for 1 (by at most 1.2 eV, or 11% of that one's binding against free atoms). It found 6 forms that the first hadn't, and missed 3. With a denser mesh (and a metal one layer thicker) or a wider sheet, the binding per atom of 12 clusters of four against free atoms moved by at most 0.09 eV (2%). Heaped less flat moved by at most 0.11 eV (10% of its mean size), but for one case whose new search missed the lowest heap, by 2.0 eV.", "doubts": ["Some of these results are doubtful; see the notes after them."], "energies_eV": {"heaped less flat, for the whole cluster (positive if flat is lower)": {"r²SCAN+rVV10": 0.33, "RPBE": 0.27, "PBEsol": 0.29}, "binding per atom, against lone adatoms": {"r²SCAN+rVV10": 0.27, "RPBE": 0.17, "PBEsol": 0.27}, "binding of the last atom, against a lone adatom": {"r²SCAN+rVV10": 0.36, "RPBE": 0.22, "PBEsol": 0.3}, "binding per atom, against free atoms": {"r²SCAN+rVV10": 2.83, "RPBE": 2.09, "PBEsol": 2.9}, "binding against two clusters, of 3 and 2 atoms": {"r²SCAN+rVV10": 0.26, "RPBE": 0.15, "PBEsol": 0.21}}, "agreement_on_the_sign": {"heaped less flat, for the whole cluster (positive if flat is lower)": "all 3 methods agree", "binding per atom, against lone adatoms": "all 3 methods agree"}, "structures_in_r²SCAN+rVV10": {"surface_cell_ang": [[12.55, 0.0], [-1.76, 12.49]], "flat": {"shape": "planar", "raised_atoms": 0, "distances_between_neighbours_ang": [2.98, 2.99, 3.0, 3.03, 3.26], "each_atom's_nearest_in_the_slab_ang": ["Si 2.75, Si 2.78, Ti 3.07", "Si 2.66, Si 2.81", "Si 2.69, Si 2.99, Ti 3.01", "Si 2.83, Si 2.91, Ti 3.00", "Si 2.80, Si 2.81, Ti 2.99"], "heights_over_the_clean_slab's_highest_atom_but_H_ang": [2.32, 2.2, 2.18, 2.37, 2.3], "largest_move_of_a_slab_atom_but_H_ang": 0.35, "bader_charge_e": 0.07, "atoms'_Hirshfeld_moments_muB": [0.0, 0.0, 0.0, 0.0, 0.0], "moment_of_the_cell_muB": 0.0, "work_function_eV": 4.24, "binding_within_the_cluster_lifted_off_and_frozen_eV": 5.85, "binding_of_that_frozen_cluster_to_the_slab_eV": 8.32, "distance_to_its_periodic_image_ang": 7.4, "atoms_from_its_middle_ang": ["In 0.35 2.20 0.04", "In 1.34 -2.31 -0.07", "In -1.84 -1.59 -0.09", "In 2.69 0.34 0.10", "In -2.53 1.36 0.02"], "nearest_slab_atoms_ang": ["Si 0.26 -3.22 -2.32", "Si -2.31 -3.17 -2.22", "Si 1.62 1.56 -2.31", "Si -1.13 2.08 -2.31", "Si -3.15 -0.06 -2.31", "Si 2.60 -1.16 -2.30", "Ti -4.00 2.45 -2.34", "Ti 4.33 0.90 -2.35", "Ti -0.11 -0.48 -2.29", "Ti 0.69 4.08 -2.35", "Ti 3.15 -3.77 -2.30"]}, "heaped": {"shape": "three-dimensional", "raised_atoms": 1, "distances_between_neighbours_ang": [2.9, 2.99, 3.02, 3.08, 3.09, 3.1, 3.85], "each_atom's_nearest_in_the_slab_ang": ["Si 2.71, Si 2.77, Ti 3.07", "Ti 3.71", "Si 2.87, Si 2.89, Ti 3.02", "Si 2.68, Si 2.74, Ti 2.98", "Si 2.68, Si 2.76, Ti 3.01"], "heights_over_the_clean_slab's_highest_atom_but_H_ang": [2.11, 3.74, 2.4, 2.19, 2.16], "largest_move_of_a_slab_atom_but_H_ang": 0.35, "bader_charge_e": -0.09, "atoms'_Hirshfeld_moments_muB": [0.0, 0.0, 0.0, 0.0, 0.0], "moment_of_the_cell_muB": 0.0, "work_function_eV": 4.34, "binding_within_the_cluster_lifted_off_and_frozen_eV": 6.67, "binding_of_that_frozen_cluster_to_the_slab_eV": 7.18, "distance_to_its_periodic_image_ang": 7.9, "atoms_from_its_middle_ang": ["In 2.60 1.10 -0.41", "In 0.44 0.05 1.22", "In -2.23 -0.75 -0.12", "In 0.32 -2.50 -0.33", "In -1.12 2.11 -0.36"], "nearest_slab_atoms_ang": ["Si 0.23 2.81 -2.57", "Si 1.82 -2.37 -2.55", "Si 2.76 2.78 -2.52", "Si -1.20 -1.95 -2.54", "Si -2.17 0.78 -2.54", "Si 3.51 -0.39 -2.56", "Ti -0.15 -4.40 -2.58", "Ti -2.73 3.41 -2.55", "Ti -3.88 -1.28 -2.59", "Ti 0.56 0.12 -2.49"]}}, "lone_adatom": {"binding_against_the_free_atom_eV": {"r²SCAN+rVV10": 2.57, "RPBE": 1.91, "PBEsol": 2.63}, "in_r²SCAN+rVV10": {"each_atom's_nearest_in_the_slab_ang": ["Si 2.69, Si 2.71"], "heights_over_the_clean_slab's_highest_atom_but_H_ang": [2.25], "largest_move_of_a_slab_atom_but_H_ang": 0.16, "bader_charge_e": 0.03, "atoms'_Hirshfeld_moments_muB": [0.0], "moment_of_the_cell_muB": 0.0, "work_function_eV": 4.05}}, "free_atom's_unpaired_electrons": {"r²SCAN+rVV10": 1.0, "RPBE": 1.0, "PBEsol": 1.0}, "clean_slab_in_r²SCAN+rVV10": {"work_function_eV": 3.84}, "other_runs": "Those of the lone adatom, the clean slab and the other references are in this pair's record of two atoms, and each smaller cluster's in its own.", "notes_on_the_results": {"doubts": ["With 1, 2 and 3 In a reacted structure lies lower in r²SCAN+rVV10, so the intact ones that the energies use are only metastable."]}, "run_times": ["relaxations with a learned potential, and not DFT, 5 runs (101 atoms): 1 to 28 s each on one shared H100.", "search for a cluster's structures on the learned potential PET-MAD-S v1.6.0 (101 atoms): 419 s on 8 vCPUs (Intel Xeon).", "search for a cluster's structures on the learned potential PET-OMat-S v1.0.0 (101 atoms): 323 s on 8 vCPUs (AMD EPYC).", "r²SCAN+rVV10 points of a first look at a cluster, in the DFT code, 10 runs (101 atoms): 11 to 15 s each on one H100.", "r²SCAN+rVV10 points of a first look at a cluster (first steps chosen on PET-MAD-S v1.6.0, corrected to them), in the DFT code, 5 runs (101 atoms): 20 to 24 s each on one H100.", "r²SCAN+rVV10 points of a first look at a cluster (first steps chosen on PET-OMat-S v1.0.0, corrected to them), in the DFT code, 6 runs (101 atoms): 17 to 23 s each on one H100.", "r²SCAN+rVV10 points that relax a cluster (first steps chosen on PET-MAD-S v1.6.0, corrected to them), in the DFT code, 2 runs (101 atoms): 16 to 19 s each on one H100.", "r²SCAN+rVV10 points that relax a cluster, in the DFT code, 2 runs (101 atoms): 13 to 27 s each on one H100.", "r²SCAN+rVV10 points that relax a cluster, with the search for lower states (first steps chosen on PET-MAD-S v1.6.0, corrected to them), in the DFT code, 2 runs (101 atoms): 57 to 64 s each on one H100.", "r²SCAN+rVV10 points that relax a cluster, with the search for lower states, in the DFT code (101 atoms): 53 s on one H100.", "RPBE points that relax a cluster, with the search for lower states (first steps chosen on PET-MAD-S v1.6.0, corrected to them), in the DFT code (101 atoms): 47 s on one H100.", "PBEsol points that relax a cluster, with the search for lower states (first steps chosen on PET-MAD-S v1.6.0, corrected to them), in the DFT code (101 atoms): 45 s on one H100.", "r²SCAN+rVV10 single points of a cluster lifted off its slab, with the search for lower states, in the DFT code, 2 runs (5 atoms): 12 to 15 s each on one H100.", "RPBE points that relax a cluster, with the search for lower states, in the DFT code (101 atoms): 34 s on one H100.", "PBEsol points that relax a cluster, with the search for lower states, in the DFT code (101 atoms): 28 s on one H100."]}